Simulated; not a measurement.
{"formula": "LaAlSn", "space_group": "P-6m2", "property": "orbital make-up of the electronic states", "method": {"name": "r²SCAN, with Löwdin's projections of the states", "program": "our DFT code", "known_error": "In our tests on 61 crystals, our DFT code and VASP agreed within 0.05 eV on a centre and 1 point on a share nine times in ten, but another choice of orbitals often changes a share by 10 to 60% of itself, and typically moves a centre by 0.1 eV, or by 0.3 for an early metal's d and 0.7 for a metal's p."}, "notes": ["Our DFT code projects the states on free atoms' orbitals, made orthogonal by Löwdin's method, and our own script averages over energy, so counts and shares are approximate.", "A shell's centre is the mean energy of the middle 80% of its filled states, over all its element's atoms, and its marks are the means around their 10% and 90% points. Its count includes its share of the bonds, so a formally empty shell has one too.", "Energies are from the Fermi level, and states are counted down to −12 eV, or −17 for La 5d, Al 3p, Sn 5s and Sn 5p. A shell may have gaps between its marks, so its centre is a mean and needn't be a level. Weight in a distant band can pull a mark far out, and the centre too.", "Densities of states are of both spins, and are converged to about 5%, except beside narrow peaks and in dips. Those at the Fermi level are averaged over about 0.1 eV, so beside a steep edge they take in its tail.", "The rest of the states lies in shells that aren't named, such as most elements' outer s, or in no orbital, as between the atoms. Most metals' empty p shells aren't projected on, so their neighbours' counts and shares take in part of that weight.", "The d shell of La is wide enough to take in part of the neighbours' states, so its weight in the filled states and at the Fermi level can be too high.", "The f shell of La is empty in the free atom, so its count is mixed in from other states, and its weight in the filled states and at the Fermi level depends much on the projection.", "These states are calculated without spin–orbit coupling, which would split Sn 5p."], "values": {"filled_shells": {"La 5d": {"electrons_per_atom": 2.3, "centre_eV": -1.97, "lower_mark_eV": -6.5, "upper_mark_eV": -0.4}, "La 4f": {"electrons_per_atom": 0.1, "centre_eV": -1.69, "lower_mark_eV": -4.9, "upper_mark_eV": -0.2}, "Al 3p": {"electrons_per_atom": 2.1, "centre_eV": -3.1, "lower_mark_eV": -8.1, "upper_mark_eV": -0.9}, "Sn 5s": {"electrons_per_atom": 1.2, "centre_eV": -8.46, "lower_mark_eV": -9.4, "upper_mark_eV": -5.1}, "Sn 5p": {"electrons_per_atom": 2.8, "centre_eV": -3.06, "lower_mark_eV": -5.9, "upper_mark_eV": -1.4}}, "states_at_the_fermi_level_per_eV_per_atom": 0.17, "mean_states_per_eV_per_atom_in_ranges_from_the_fermi_level": {"−1.5 to 0 eV": 0.51, "−0.3 to 0 eV": 0.29, "0 to 0.3 eV": 0.15, "0 to 1.5 eV": 0.74}, "shares_at_the_fermi_level_percent": {"La 5d": 46, "Al 3p": 16, "Sn 5p": 11, "La 4f": 8, "Sn 5s": 6, "the rest": 13}, "states_at_the_fermi_level_per_eV_per_atom_of_its_element": {"La 5d": 0.24, "La 4f": 0.043, "Al 3p": 0.083, "Sn 5s": 0.031, "Sn 5p": 0.055}}, "structure": {"cell": {"a": 4.583, "c": 4.422}, "sites": [["La", "1a", 0, 0, 0], ["Al", "1d", "1/3", "2/3", 0.5], ["Sn", "1f", "2/3", "1/3", 0.5]], "relaxed_in": "r²SCAN", "starting_structure": "a guess, made by putting other elements into a known structure and scaling its cell"}, "ground_state": {"method": "r²SCAN", "program": "our DFT code", "energy_above_hull_meV_per_atom": 11, "magnetic_order": "none"}, "notes_on_the_results": {"notes": ["Within 1.5 eV of the Fermi level the density of states, per eV and atom and averaged over about 0.1 eV, is highest (1.46) at the upper end of that range. Within 1.5 eV of the Fermi level it is lowest (0.11) at +0.10 eV.", "The remaining notes are on the crystal's structure and ground state.", "The crystal lies 11 meV per atom above another structure of this formula, one built by analogy with a form of LaAlGe, in space group I4_1md."]}, "run_times": {"this_property": ["Our DFT code, r²SCAN single point with density of states (3 atoms, 648 k-points, 4,335-point k-mesh for the density of states): 21 s on 4 vCPUs (AMD EPYC)."]}}